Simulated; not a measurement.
{"material": "F-43m BAs(110) on Fm-3m CaS(100)", "family": "junctions of semiconductors and insulators", "design": {"substrate": "CaS", "film": "BAs", "fit": 1}, "method": "One abrupt interface between two stoichiometric slabs in vacuum, at 0 K, with the film strained to the substrate. Indices are on the axes of each space group's standard setting. Each crystal was relaxed beforehand in r²SCAN+rVV10 in VASP. The learned potential PET-MAD ranked its faces and endings, and with D3 chose the arrangement, and but for magnetic metals and some other magnets set the film's thinning and inner displacements and each slab's far face, which DFT holds as they are. r²SCAN+rVV10 in our DFT code (PAW, 480 eV, dipole correction) relaxed up to 6 Å on each side of the interface, and the same atoms of each slab alone, for up to three pairs of endings. The values are those of the pair with the highest work of separation less the cost of its two cuts, which is the potential's less what the bare slabs gain in DFT. Band edges are those of the unstrained bulk crystals in HSE06, plus any spin–orbit shift from r²SCAN in VASP, lined up by the atoms' potentials in each slab's middle, and followed to the interface along any field there.", "check_against_measurements": {"summary": "The valence offsets were compared with published measurements on 103 pairs, whatever face was measured, and the conduction offsets on 40, many of them derived from measured gaps. They were 0.91 and 0.93 eV off (root mean square). Half of the valence offsets were within 0.38 eV, but 19 missed by over 1 eV, and the worst by 3.9 eV. Sorted afterwards, those with a face that is said to be made neutral by a partly filled plane, or with a warning of a field, did no better than predicting no change, and those with a gap of over 6 eV were about 1.2 eV off. The work and the dipole are unchecked. About a fifth of the library was added after this comparison: most of its magnets, ordered alloys and semimetals, every crystal of over 24 atoms, and those with Pr, Nd or a noble gas.", "properties": {"valence offset": {"bar": "missed, with a mean error in a change of 0.92 eV, against a bar of 0.35 and 1.76 for predicting no change", "least_change_taken_as_resolved": "0.95 eV"}, "conduction offset": {"bar": "missed, with a mean error in a change of 0.70 eV, against a bar of 0.35 and 1.42 for predicting no change", "least_change_taken_as_resolved": "0.95 eV"}}}, "known_limit": "Our DFT code often warns that a k-mesh, which is shifted off Γ, lacks the crystal's symmetry. For 107 bulk crystals with that warning, the HSE06 gaps were within 0.1 eV of VASP's. Its effect on the slabs is untested.", "warnings": ["Nothing tests how far the two crystals would react in time, or whether this interface could be grown. Other faces, endings or oxygen contents can give very different values."], "substrate": {"formula": "CaS", "space_group": "Fm-3m", "lattice_lengths_A": [5.684, 5.684, 5.684], "face": "(100)", "cells_in_the_ending": 1, "outer_planes_before_relaxing": "CaS, CaS at 2.8 Å", "on_the_relaxed_bare_face": "each element's outermost atom lies at a depth of 0.0 Å for S and 0.1 Å for Ca", "hse06_gap_eV": 3.4, "r2scan_rvv10_gap_without_spin_orbit_coupling_eV": 2.75, "spin_orbit_coupling_included": false, "bare_ionisation_energy_eV": 5.33, "bare_electron_affinity_eV": 1.94}, "film": {"formula": "BAs", "space_group": "F-43m", "lattice_lengths_A": [4.78, 4.78, 4.78], "face": "(110)", "cells_in_the_ending": 1, "outer_planes_before_relaxing": "BAs, BAs at 1.7 Å", "on_the_relaxed_bare_face": "each element's outermost atom lies at a depth of 0.0 Å for As and 0.5 Å for B", "note": "The lattice lengths are the unstrained crystal's, and the bare levels the strained film's.", "hse06_gap_eV": 1.75, "r2scan_rvv10_gap_without_spin_orbit_coupling_eV": 1.34, "spin_orbit_coupling_included": true, "bare_ionisation_energy_eV": 5.44, "bare_electron_affinity_eV": 3.69}, "fit": "6 cells of BAs(110) on 6 of CaS(100), with [1-1-1] along [011], in 96.9 Å² and 252 atoms; the film is strained by +3.0% and −2.9% in the plane and +0.1% along its normal", "values": {"valence_offset_eV": 1.13, "conduction_offset_eV": -0.51, "work_of_separation_J_per_m2": 0.33, "shortest_distance_across_A": 2.01, "interface_dipole_eV": 1.24, "alignment": "straddling (type I), with the lower conduction edge in BAs and the higher valence edge in BAs"}, "standard_errors": {}, "definitions": {"valence_offset_eV": "The film's valence edge less the substrate's.", "conduction_offset_eV": "The film's conduction edge less the substrate's.", "work_of_separation_J_per_m2": "The energy to part the interface into two relaxed slabs, with the film still strained.", "shortest_distance_across_A": "The shortest distance between an atom of the substrate and one of the film.", "interface_dipole_eV": "How far joining raises the film's levels against the substrate's, from where a common vacuum level puts them."}, "search": ["the learned potential PET-MAD, with D3's dispersion, relaxed 32 placings, and has a work of separation of 0.41 J/m² for this one", "CaS ends, before relaxing and in one cell of its face, in CaS, CaS at 2.8 Å", "BAs ends, before relaxing and in one cell of its face, in BAs, BAs at 1.7 Å"], "other_endings": [], "bonding": "shortest distance across 2.01 Å (B–S, the film's atom first); contacts within 1.17 times their covalent radii and 0.7 Å of both atoms' shortest: B–S 1.0 per nm² at 2.01 Å, As–Ca 4.1 per nm² at 3.13–3.41 Å", "structure": {"cell_A": [[8.039, 0.0, 0.0], [0.0, 12.058, 0.0], [0.0, 0.0, 56.0]], "symbols": "Ca S Ca S Ca S Ca S Ca S Ca S Ca S Ca S Ca S Ca S Ca S Ca S Ca S Ca S Ca S Ca S Ca S Ca S Ca S Ca S Ca S Ca S Ca S Ca S Ca S Ca S Ca S Ca S Ca S Ca S Ca S Ca S Ca S Ca S Ca S Ca S Ca S Ca S Ca S Ca S Ca S Ca S B As B As B As B As B As B As B As B As B As B As B As B As B As B As B As B As B As B As B As B As B As B As B As B As B As B As B As B As B As B As B As B As B As B As B As B As B As B As B As B As B As B As B As B As B As B As B As B As B As B As B As B As B As B As B As B As B As B As B As B As B As B As B As B As B As B As B As B As B As B As B As B As B As B As B As B As B As B As B As B As B As B As B As B As", "substrate_atoms": 84, "positions_from_the_learned_potential_A": [[0.0, 12.06, 6.95], [2.01, 2.01, 6.87], [2.01, 2.01, 9.71], [0.0, 12.06, 9.74], [0.0, 0.0, 12.57], [2.01, 2.01, 12.57], [2.01, 2.01, 15.41], [0.0, 0.0, 15.41], [0.0, 0.0, 18.25], [2.01, 2.01, 18.25], [1.99, 2.03, 21.13], [0.02, 12.05, 21.07], [0.01, 12.03, 23.96], [1.98, 2.02, 23.92], [0.0, 4.02, 6.95], [2.01, 6.03, 6.87], [2.01, 6.03, 9.71], [0.0, 4.02, 9.74], [0.0, 4.02, 12.57], [2.01, 6.03, 12.57], [2.01, 6.03, 15.41], [0.0, 4.02, 15.41], [0.0, 4.02, 18.25], [2.01, 6.03, 18.25], [2.01, 6.04, 21.13], [8.0, 4.07, 21.13], [0.04, 3.99, 24.08], [2.02, 6.05, 23.84], [0.0, 8.04, 6.95], [2.01, 10.05, 6.87], [2.01, 10.05, 9.71], [0.0, 8.04, 9.74], [0.0, 8.04, 12.57], [2.01, 10.05, 12.57], [2.01, 10.05, 15.41], [0.0, 8.04, 15.41], [0.0, 8.04, 18.25], [2.01, 10.05, 18.25], [2.02, 10.04, 21.09], [8.0, 8.01, 21.14], [0.04, 8.11, 24.01], [2.05, 10.02, 23.83], [4.02, 12.06, 6.95], [6.03, 2.01, 6.87], [6.03, 2.01, 9.71], [4.02, 12.06, 9.74], [4.02, 0.0, 12.57], [6.03, 2.01, 12.57], [6.03, 2.01, 15.41], [4.02, 0.0, 15.41], [4.02, 0.0, 18.25], [6.03, 2.01, 18.25], [6.04, 2.0, 21.08], [4.0, 0.01, 21.04], [4.02, 0.03, 23.86], [6.02, 2.0, 23.78], [4.02, 4.02, 6.95], [6.03, 6.03, 6.87], [6.03, 6.03, 9.71], [4.02, 4.02, 9.74], [4.02, 4.02, 12.57], [6.03, 6.03, 12.57], [6.03, 6.03, 15.41], [4.02, 4.02, 15.41], [4.02, 4.02, 18.25], [6.03, 6.03, 18.25], [6.03, 6.03, 20.97], [4.05, 4.06, 21.15], [3.98, 3.94, 24.03], [6.14, 5.99, 24.98], [4.02, 8.04, 6.95], [6.03, 10.05, 6.87], [6.03, 10.05, 9.71], [4.02, 8.04, 9.74], [4.02, 8.04, 12.57], [6.03, 10.05, 12.57], [6.03, 10.05, 15.41], [4.02, 8.04, 15.41], [4.02, 8.04, 18.25], [6.03, 10.05, 18.25], [6.03, 10.06, 21.11], [4.07, 8.0, 21.13], [3.98, 8.07, 24.09], [6.02, 10.08, 23.85], [5.71, 9.76, 48.6], [3.78, 9.58, 49.13], [5.9, 6.55, 47.3], [6.56, 8.52, 47.29], [5.9, 9.56, 45.59], [3.87, 9.55, 45.6], [3.22, 10.56, 43.91], [6.55, 8.54, 43.91], [5.9, 9.56, 42.22], [3.87, 9.55, 42.22], [3.22, 10.56, 40.53], [6.55, 8.54, 40.53], [5.9, 9.56, 38.84], [3.87, 9.55, 38.84], [5.9, 6.54, 37.15], [6.55, 8.54, 37.15], [5.9, 9.56, 35.46], [3.87, 9.55, 35.46], [3.22, 10.56, 33.77], [6.55, 8.54, 33.77], [5.9, 9.56, 32.08], [3.87, 9.55, 32.08], [3.22, 10.57, 30.41], [6.54, 8.54, 30.39], [5.9, 9.55, 28.69], [3.87, 9.51, 28.7], [3.03, 10.75, 27.39], [6.48, 8.53, 26.94], [5.71, 3.74, 48.6], [3.78, 3.55, 49.13], [5.9, 0.52, 47.3], [6.56, 2.49, 47.29], [5.9, 3.53, 45.59], [3.87, 3.52, 45.6], [3.22, 4.53, 43.91], [6.55, 2.51, 43.91], [5.9, 3.53, 42.22], [3.87, 3.52, 42.22], [3.22, 4.53, 40.53], [6.55, 2.51, 40.53], [5.9, 3.53, 38.84], [3.87, 3.52, 38.84], [5.9, 0.51, 37.15], [6.55, 2.51, 37.15], [5.9, 3.53, 35.46], [3.87, 3.52, 35.46], [3.22, 4.53, 33.77], [6.55, 2.51, 33.77], [5.9, 3.53, 32.08], [3.87, 3.52, 32.08], [3.21, 4.54, 30.4], [6.55, 2.53, 30.4], [5.92, 3.55, 28.73], [3.88, 3.51, 28.69], [3.04, 4.77, 27.37], [6.47, 2.54, 26.92], [0.35, 11.77, 48.6], [6.46, 11.59, 49.13], [0.54, 8.56, 47.3], [1.2, 10.53, 47.29], [0.54, 11.57, 45.59], [6.54, 11.56, 45.6], [5.9, 0.51, 43.91], [1.19, 10.55, 43.91], [0.54, 11.57, 42.22], [6.55, 11.56, 42.22], [5.9, 0.51, 40.53], [1.19, 10.55, 40.53], [0.54, 11.57, 38.84], [6.55, 11.56, 38.84], [0.54, 8.55, 37.15], [1.19, 10.55, 37.15], [0.54, 11.57, 35.46], [6.55, 11.56, 35.46], [5.9, 0.51, 33.77], [1.19, 10.55, 33.77], [0.54, 11.57, 32.08], [6.55, 11.56, 32.08], [5.9, 0.52, 30.41], [1.19, 10.55, 30.41], [0.55, 11.56, 28.75], [6.57, 11.52, 28.72], [5.75, 0.7, 27.41], [1.08, 10.63, 26.91], [0.35, 5.75, 48.6], [6.46, 5.56, 49.13], [0.54, 2.53, 47.3], [1.2, 4.5, 47.29], [0.54, 5.54, 45.59], [6.54, 5.53, 45.6], [5.9, 6.54, 43.91], [1.19, 4.52, 43.91], [0.54, 5.54, 42.22], [6.55, 5.53, 42.22], [5.9, 6.54, 40.53], [1.19, 4.52, 40.53], [0.54, 5.54, 38.84], [6.55, 5.53, 38.84], [0.54, 2.52, 37.15], [1.19, 4.52, 37.15], [0.54, 5.54, 35.46], [6.55, 5.53, 35.46], [5.9, 6.54, 33.77], [1.19, 4.52, 33.77], [0.54, 5.54, 32.08], [6.55, 5.53, 32.08], [5.9, 6.54, 30.35], [1.18, 4.54, 30.38], [0.52, 5.55, 28.68], [6.53, 5.53, 28.59], [5.83, 6.53, 26.87], [1.12, 4.5, 26.92], [3.03, 1.73, 48.6], [1.1, 1.54, 49.13], [3.22, 10.57, 47.3], [3.88, 0.48, 47.29], [3.22, 1.52, 45.59], [1.19, 1.51, 45.6], [0.54, 2.52, 43.91], [3.87, 0.5, 43.91], [3.22, 1.52, 42.22], [1.19, 1.51, 42.22], [0.54, 2.52, 40.53], [3.87, 0.5, 40.53], [3.22, 1.52, 38.84], [1.19, 1.51, 38.84], [3.22, 10.56, 37.15], [3.87, 0.5, 37.15], [3.22, 1.52, 35.46], [1.19, 1.51, 35.46], [0.54, 2.52, 33.77], [3.87, 0.5, 33.77], [3.22, 1.52, 32.08], [1.19, 1.51, 32.08], [0.54, 2.54, 30.41], [3.87, 0.51, 30.39], [3.22, 1.54, 28.69], [1.2, 1.47, 28.73], [0.35, 2.69, 27.42], [3.83, 0.5, 26.92], [3.03, 7.76, 48.6], [1.1, 7.57, 49.13], [3.22, 4.54, 47.3], [3.88, 6.51, 47.29], [3.22, 7.55, 45.59], [1.19, 7.54, 45.6], [0.54, 8.55, 43.91], [3.87, 6.53, 43.91], [3.22, 7.55, 42.22], [1.19, 7.54, 42.22], [0.54, 8.55, 40.53], [3.87, 6.53, 40.53], [3.22, 7.55, 38.84], [1.19, 7.54, 38.84], [3.22, 4.53, 37.15], [3.87, 6.53, 37.15], [3.22, 7.55, 35.46], [1.19, 7.54, 35.46], [0.54, 8.55, 33.77], [3.87, 6.53, 33.77], [3.22, 7.55, 32.08], [1.19, 7.54, 32.08], [0.53, 8.55, 30.4], [3.87, 6.54, 30.39], [3.21, 7.54, 28.72], [1.19, 7.53, 28.69], [0.35, 8.78, 27.36], [3.77, 6.6, 26.95]], "relaxed_positions_A": [[0.0, 12.06, 6.95], [2.01, 2.01, 6.87], [2.01, 2.01, 9.71], [0.0, 12.06, 9.74], [0.0, 0.0, 12.57], [2.01, 2.01, 12.57], [2.01, 2.01, 15.41], [0.0, 0.0, 15.41], [0.0, 0.0, 18.25], [2.01, 2.01, 18.25], [1.99, 2.02, 21.12], [0.03, 12.05, 21.07], [0.01, 12.02, 23.92], [1.98, 2.01, 23.94], [0.0, 4.02, 6.95], [2.01, 6.03, 6.87], [2.01, 6.03, 9.71], [0.0, 4.02, 9.74], [0.0, 4.02, 12.57], [2.01, 6.03, 12.57], [2.01, 6.03, 15.41], [0.0, 4.02, 15.41], [0.0, 4.02, 18.25], [2.01, 6.03, 18.25], [2.02, 6.03, 21.1], [8.0, 4.06, 21.13], [0.05, 4.0, 24.04], [2.02, 6.03, 23.82], [0.0, 8.04, 6.95], [2.01, 10.05, 6.87], [2.01, 10.05, 9.71], [0.0, 8.04, 9.74], [0.0, 8.04, 12.57], [2.01, 10.05, 12.57], [2.01, 10.05, 15.41], [0.0, 8.04, 15.41], [0.0, 8.04, 18.25], [2.01, 10.05, 18.25], [2.02, 10.03, 21.08], [8.01, 8.01, 21.12], [0.05, 8.09, 23.96], [2.06, 10.02, 23.85], [4.02, 12.06, 6.95], [6.03, 2.01, 6.87], [6.03, 2.01, 9.71], [4.02, 12.06, 9.74], [4.02, 0.0, 12.57], [6.03, 2.01, 12.57], [6.03, 2.01, 15.41], [4.02, 0.0, 15.41], [4.02, 0.0, 18.25], [6.03, 2.01, 18.25], [6.04, 2.0, 21.07], [4.0, 0.01, 21.04], [4.03, 0.02, 23.83], [6.03, 1.99, 23.79], [4.02, 4.02, 6.95], [6.03, 6.03, 6.87], [6.03, 6.03, 9.71], [4.02, 4.02, 9.74], [4.02, 4.02, 12.57], [6.03, 6.03, 12.57], [6.03, 6.03, 15.41], [4.02, 4.02, 15.41], [4.02, 4.02, 18.25], [6.03, 6.03, 18.25], [6.03, 6.03, 20.96], [4.05, 4.05, 21.14], [3.99, 3.95, 23.98], [6.14, 5.99, 25.01], [4.02, 8.04, 6.95], [6.03, 10.05, 6.87], [6.03, 10.05, 9.71], [4.02, 8.04, 9.74], [4.02, 8.04, 12.57], [6.03, 10.05, 12.57], [6.03, 10.05, 15.41], [4.02, 8.04, 15.41], [4.02, 8.04, 18.25], [6.03, 10.05, 18.25], [6.03, 10.06, 21.09], [4.06, 8.0, 21.13], [3.99, 8.05, 24.05], [6.02, 10.07, 23.82], [5.71, 9.77, 48.64], [3.79, 9.58, 49.17], [5.91, 6.55, 47.34], [6.56, 8.52, 47.33], [5.9, 9.56, 45.63], [3.87, 9.55, 45.64], [3.23, 10.56, 43.96], [6.55, 8.54, 43.96], [5.9, 9.56, 42.26], [3.87, 9.55, 42.26], [3.23, 10.56, 40.57], [6.55, 8.54, 40.57], [5.9, 9.56, 38.88], [3.87, 9.55, 38.88], [5.9, 6.54, 37.19], [6.55, 8.54, 37.19], [5.9, 9.56, 35.5], [3.87, 9.55, 35.5], [3.23, 10.56, 33.81], [6.55, 8.54, 33.81], [5.9, 9.56, 32.12], [3.87, 9.55, 32.12], [3.22, 10.57, 30.44], [6.54, 8.54, 30.42], [5.91, 9.55, 28.73], [3.87, 9.5, 28.74], [3.01, 10.75, 27.44], [6.45, 8.54, 26.92], [5.71, 3.74, 48.64], [3.79, 3.55, 49.17], [5.91, 0.52, 47.34], [6.56, 2.49, 47.33], [5.9, 3.53, 45.63], [3.87, 3.53, 45.64], [3.23, 4.53, 43.96], [6.55, 2.52, 43.96], [5.9, 3.53, 42.26], [3.87, 3.52, 42.26], [3.23, 4.53, 40.57], [6.55, 2.52, 40.57], [5.9, 3.53, 38.88], [3.87, 3.52, 38.88], [5.9, 0.52, 37.19], [6.55, 2.52, 37.19], [5.9, 3.53, 35.5], [3.87, 3.52, 35.5], [3.23, 4.53, 33.81], [6.55, 2.52, 33.81], [5.9, 3.53, 32.12], [3.87, 3.52, 32.12], [3.21, 4.55, 30.45], [6.55, 2.53, 30.43], [5.91, 3.56, 28.77], [3.88, 3.52, 28.73], [3.03, 4.77, 27.41], [6.46, 2.54, 26.96], [0.35, 11.78, 48.64], [6.47, 11.59, 49.17], [0.55, 8.56, 47.34], [1.2, 10.53, 47.33], [0.54, 11.57, 45.63], [6.55, 11.56, 45.64], [5.9, 0.52, 43.96], [1.19, 10.55, 43.96], [0.55, 11.57, 42.26], [6.55, 11.56, 42.26], [5.9, 0.52, 40.57], [1.19, 10.55, 40.57], [0.55, 11.57, 38.88], [6.55, 11.56, 38.88], [0.55, 8.55, 37.19], [1.19, 10.55, 37.19], [0.55, 11.57, 35.5], [6.55, 11.56, 35.5], [5.9, 0.52, 33.81], [1.19, 10.55, 33.81], [0.55, 11.57, 32.12], [6.55, 11.56, 32.12], [5.9, 0.53, 30.45], [1.19, 10.54, 30.45], [0.55, 11.57, 28.79], [6.57, 11.52, 28.77], [5.74, 0.7, 27.46], [1.07, 10.64, 26.95], [0.35, 5.75, 48.64], [6.47, 5.56, 49.17], [0.55, 2.53, 47.34], [1.2, 4.5, 47.33], [0.54, 5.54, 45.63], [6.55, 5.54, 45.64], [5.9, 6.54, 43.96], [1.19, 4.53, 43.96], [0.55, 5.54, 42.26], [6.55, 5.53, 42.26], [5.9, 6.54, 40.57], [1.19, 4.53, 40.57], [0.55, 5.54, 38.88], [6.55, 5.53, 38.88], [0.55, 2.52, 37.19], [1.19, 4.53, 37.19], [0.55, 5.54, 35.5], [6.55, 5.53, 35.5], [5.9, 6.54, 33.81], [1.19, 4.53, 33.81], [0.55, 5.54, 32.12], [6.55, 5.53, 32.12], [5.9, 6.53, 30.39], [1.18, 4.54, 30.41], [0.51, 5.56, 28.73], [6.52, 5.53, 28.63], [5.82, 6.54, 26.92], [1.1, 4.51, 26.94], [3.03, 1.73, 48.64], [1.11, 1.54, 49.17], [3.23, 10.57, 47.34], [3.88, 0.48, 47.33], [3.22, 1.52, 45.63], [1.19, 1.52, 45.64], [0.55, 2.52, 43.96], [3.87, 0.51, 43.96], [3.23, 1.52, 42.26], [1.19, 1.51, 42.26], [0.55, 2.52, 40.57], [3.87, 0.51, 40.57], [3.23, 1.52, 38.88], [1.19, 1.51, 38.88], [3.23, 10.56, 37.19], [3.87, 0.51, 37.19], [3.23, 1.52, 35.5], [1.19, 1.51, 35.5], [0.55, 2.52, 33.81], [3.87, 0.51, 33.81], [3.23, 1.52, 32.12], [1.19, 1.51, 32.12], [0.54, 2.54, 30.45], [3.87, 0.51, 30.42], [3.22, 1.54, 28.73], [1.2, 1.47, 28.77], [0.34, 2.7, 27.48], [3.82, 0.5, 26.95], [3.03, 7.76, 48.64], [1.11, 7.57, 49.17], [3.23, 4.54, 47.34], [3.88, 6.51, 47.33], [3.22, 7.55, 45.63], [1.19, 7.54, 45.64], [0.55, 8.55, 43.96], [3.87, 6.54, 43.96], [3.23, 7.55, 42.26], [1.19, 7.54, 42.26], [0.55, 8.55, 40.57], [3.87, 6.54, 40.57], [3.23, 7.55, 38.88], [1.19, 7.54, 38.88], [3.23, 4.53, 37.19], [3.87, 6.54, 37.19], [3.23, 7.55, 35.5], [1.19, 7.54, 35.5], [0.55, 8.55, 33.81], [3.87, 6.54, 33.81], [3.23, 7.55, 32.12], [1.19, 7.54, 32.12], [0.53, 8.56, 30.44], [3.87, 6.54, 30.43], [3.21, 7.54, 28.76], [1.19, 7.53, 28.73], [0.32, 8.78, 27.43], [3.75, 6.62, 26.96]], "largest_force_eV_per_A": 0.02}, "run_times": ["structure search with the learned potential PET-MAD and D3 (252 atoms): 774 s on 16 vCPUs (AMD EPYC).", "r²SCAN+rVV10 potentials and edges of a bulk crystal in our DFT code, 2 runs (2 atoms): 4 s each on 16 vCPUs (AMD EPYC).", "HSE06 band edges of a bulk crystal in our DFT code, 2 runs (2 atoms): 8 to 10 s each on 16 vCPUs (Intel Xeon).", "r²SCAN+rVV10 relaxation of a slab in our DFT code, 3 runs (84 to 252 atoms): 44 to 650 s each on 16 vCPUs (AMD EPYC, Intel Xeon).", "r²SCAN+rVV10 single point of a slab in our DFT code, 3 runs (84 to 252 atoms): 72 to 1,061 s each on 16 vCPUs (AMD EPYC, Intel Xeon)."]}